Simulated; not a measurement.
{"formula": "Ca3Ag7Ge4", "space_group": "Imm2", "property": "Bader charges", "method": {"name": "r²SCAN, with Bader's analysis of the density", "program": "our DFT code", "known_error": "In our tests on over 100 crystals, our DFT code's and VASP's mean charges of an element differed by 0.01 e in the median, and by about 0.3 e at most, in perchlorates, where our DFT code's match a calculation with all the electrons."}, "notes": ["Sites are numbered by element in the order of the structure's list, and are given only where an element's atoms differ by 0.05 e or more.", "A Bader charge is not an oxidation state: in a salt it's usually smaller, and in an alloy it also counts how the atoms share the space.", "Our own script averages the atoms' charges, and gives any maximum of the density on a bond between two like atoms of a non-metal or metalloid to those atoms.", "Electrons between the atoms, as in an electride, count as an atom's unless the density has a maximum there."], "structure": {"cell": {"a": 4.542, "b": 13.145, "c": 9.485}, "sites": [["Ca", "2a", 0, 0, 0], ["Ca", "4d", 0, 0.2981, 0.0142], ["Ag", "2a", 0, 0, 0.5224], ["Ag", "2b", 0, 0.5, 0.1924], ["Ag", "2b", 0, 0.5, 0.8336], ["Ag", "4d", 0, 0.1242, 0.279], ["Ag", "4d", 0, 0.3399, 0.3795], ["Ge", "4d", 0, 0.1437, 0.7338], ["Ge", "4d", 0, 0.3317, 0.6548]], "relaxed_in": "r²SCAN", "starting_structure": "a guess, made by putting other elements into another crystal's structure, and relaxing or resizing it with learned potentials"}, "values": {"mean_charges_e": {"Ca": 1.42, "Ag": -0.33, "Ge": -0.49}, "charges_of_unlike_sites_e": {"Ag1": -0.26, "Ag2": -0.17, "Ag3": -0.24, "Ag4": -0.34, "Ag5": -0.48}, "mean_basin_volumes_Å3": {"Ca": 14.2, "Ag": 21.4, "Ge": 22.7}}, "ground_state": {"method": "r²SCAN", "program": "our DFT code", "energy_above_hull_meV_per_atom": 44, "magnetic_order": "none"}, "run_times": {"this_property": ["Our DFT code, r²SCAN single point with Bader charges (14 atoms, 324 k-points): 32 s on 16 vCPUs (Intel Xeon)."]}}